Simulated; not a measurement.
{"series": "Single impacts of Ar at 50 eV on monoclinic HfO₂(-111), at 75° from the normal, aimed at point 1 of an evenly scattered sequence", "what_changes": "the surface's ending or coverage, and with it the atoms at the aim", "about": "These values are gathered from the members' own records, and the series may have further members that aren't given here. A pair of members is compared in the methods that have both. The methods disagree on it if two put it in opposite orders, each by more than any stated margin, and it's otherwise too close to tell if one is within that margin. Signs are counted likewise. A percentage is null where the mean size is within the margin. Agreement between methods doesn't show that they're right.", "quantities": [{"quantity": "the share of its energy that the projectile takes away, in %", "methods_and_checks": ["Each value is from one trajectory of a neutral atom into a slab at rest, by Born–Oppenheimer dynamics in VASP in the functional that is named. It hasn't been checked against measurements. The periodic cells are small, which can change what leaves and the damage. Such cells were tested against much larger ones with Ar, on a learned potential. Where either cell lost an atom off its top, both lost as many in about 70%. The counts of broken bonds differed by 28% of their mean. Bonds are judged by distance."], "members": [{"member": "bare monoclinic HfO₂(-111)", "note": "In r²SCAN: The Ar is reflected, and keeps 21.63 eV (43.3% of its energy). Nothing else leaves within 294 fs. Once relaxed, atoms of the slab that have moved by over 1 Å: 2 O (the deepest began 1.2 Å beneath the host's top), of which 2 took a like atom's place. The furthest move is 2.79 Å. Bonds between its remaining atoms that are broken: 3 Hf–O. New ones: 3 Hf–O (1.97 to 2.14 Å). That is only a rearrangement, within 0.2 eV of the untouched slab's energy.", "r²SCAN": 43.3}, {"member": "fluorinated monoclinic HfO₂(-111), with 18.3 F per nm²", "note": "In r²SCAN: The Ar is reflected, and keeps 37.44 eV (74.9% of its energy). Nothing else leaves within 241 fs. No bond is left broken or new.", "r²SCAN": 74.9}]}, {"quantity": "the projectile's greatest depth beneath the top layer of Hf atoms, in Å", "methods_and_checks": ["Each value is from one trajectory of a neutral atom into a slab at rest, by Born–Oppenheimer dynamics in VASP in the functional that is named. It hasn't been checked against measurements. That layer's height is the one above which the slab at rest has about one such atom per 30 Å²."], "members": [{"member": "bare monoclinic HfO₂(-111)", "note": "Its highest Hf, which is bonded to 6 O, lies 0.3 Å above that layer, and its highest atom of any kind 1.2 Å.", "r²SCAN": -2.08}, {"member": "fluorinated monoclinic HfO₂(-111), with 18.3 F per nm²", "note": "Its highest Hf, which is bonded to 3 O and 5 F, lies 0.3 Å above that layer, and its highest atom of any kind 2.1 Å.", "r²SCAN": -2.6}]}, {"quantity": "the greatest kinetic energy of any of the slab's atoms, in eV", "methods_and_checks": ["Each value is from one trajectory of a neutral atom into a slab at rest, by Born–Oppenheimer dynamics in VASP in the functional that is named. It hasn't been checked against measurements."], "members": [{"member": "bare monoclinic HfO₂(-111)", "r²SCAN": 15.99}, {"member": "fluorinated monoclinic HfO₂(-111), with 18.3 F per nm²", "r²SCAN": 6.75}]}, {"quantity": "the potential energy at the step with the greatest force on the projectile, in eV", "methods_and_checks": ["Single points in VASP on structures from one r²SCAN trajectory for each member, counted from the slab at rest and the projectile far away. All the methods share those structures, and what an impact leaves is partly chance, so their agreement doesn't make a jump between members a trend. No such energy has been checked against a measurement."], "members": [{"member": "bare monoclinic HfO₂(-111)", "r²SCAN": 14.16, "r²SCAN+rVV10": 13.99, "PBEsol": 13.37, "RPBE": 14.64}, {"member": "fluorinated monoclinic HfO₂(-111), with 18.3 F per nm²", "r²SCAN": 8.03, "r²SCAN+rVV10": 7.86, "PBEsol": 7.58, "RPBE": 8.48}], "agreement": {"margin": 0.2, "all methods": {"on_each_member's_sign": {"agree": 2, "disagree": 0}, "on_each_pair's_order": {"agree": 1, "disagree": 0}}, "r²SCAN+rVV10 against r²SCAN": {"on_each_member's_sign": {"agree": 2, "disagree": 0}, "on_each_pair's_order": {"agree": 1, "disagree": 0}, "mean_difference": -0.17, "mean_absolute_difference_as_percent_of_the_mean_size": 1.5, "mean_absolute_difference_in_changes_between_members_as_percent_of_their_mean_size": 0.0}, "PBEsol against r²SCAN": {"on_each_member's_sign": {"agree": 2, "disagree": 0}, "on_each_pair's_order": {"agree": 1, "disagree": 0}, "mean_difference": -0.62, "mean_absolute_difference_as_percent_of_the_mean_size": 5.6, "mean_absolute_difference_in_changes_between_members_as_percent_of_their_mean_size": 5.5}, "RPBE against r²SCAN": {"on_each_member's_sign": {"agree": 2, "disagree": 0}, "on_each_pair's_order": {"agree": 1, "disagree": 0}, "mean_difference": 0.465, "mean_absolute_difference_as_percent_of_the_mean_size": 4.2, "mean_absolute_difference_in_changes_between_members_as_percent_of_their_mean_size": 0.5}}}]}